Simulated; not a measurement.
{"formula": "RbPdH", "space_group": "Cmcm", "property": "effective masses", "method": {"name": "r²SCAN without spin–orbit coupling or phonons, as the bare bands' conductivity masses, averaged over each edge's carriers at 300 K", "program": "The DFT code and BoltzTraP2 26.3.1", "known_error": "In our tests against HSE06 with spin–orbit coupling, r²SCAN's mean masses were 8% off for the electrons of 12 semiconductors and 13% off for the holes of nine, which were mostly too light."}, "notes": ["A carrier's mass is the harmonic mean over directions.", "The distance to the next band is the least at one k-point, among the states within 0.1 eV of the edge.", "Values are capped at 50 mₑ. A heavier mass is only rough, and the interpolation's noise can make it far too light.", "Coordinates of k are in the reciprocal axes of the conventional cell."], "caution": "Some of these results are doubtful; see the notes after them.", "structure": {"cell": {"a": 5.764, "b": 9.225, "c": 5.48}, "sites": [["Rb", "4c", 0, 0.3293, 0.25], ["Pd", "4a", 0, 0, 0], ["H", "4c", 0, 0.8851, 0.25]], "relaxed_in": "r²SCAN", "starting_structure": "a guess, made by putting other elements into another crystal's structure, and relaxing or resizing it with learned potentials"}, "values": {"electron_mass_mₑ": 0.58, "electron_masses_by_direction_mₑ": {"along a": 0.38, "along b": 0.66, "along c": 0.99}, "electron_density_of_states_mass_mₑ": 0.95, "effective_density_of_conduction_states_at_300_K_per_cm3": 2.3e+19, "conduction_bottom_at": "zone-boundary point k = (0.5, 0.5, 0)", "distance_to_the_next_conduction_band_eV": 2.24, "hole_mass_mₑ": 1.7, "hole_masses_by_direction_mₑ": {"along c": 0.56, "along a": "over 50", "along b": "over 50"}, "hole_density_of_states_mass_mₑ": 14, "effective_density_of_valence_states_at_300_K_per_cm3": 1.3e+21, "valence_top_at": "Γ", "distance_to_the_next_valence_band_eV": 0.14}, "ground_state": {"method": "r²SCAN", "program": "dft", "energy_above_hull_meV_per_atom": 0, "magnetic_order": "none"}, "notes_on_the_results": {"notes": ["The valence band comes within 0.02 eV of its top at the zone-boundary point k = (0.5, 0.5, 0) too.", "Holes, whose edge lies at Γ: 0.56 mₑ along c, over 320 along a and over 320 along b, with a harmonic mean of 1.69. Their band comes within 0.02 eV of that edge at the zone-boundary point k = (0.5, 0.5, 0), where the gap counts as direct. Their density-of-states mass, with all bands and valleys, is 13.5 mₑ. At the edge's own wavevector, the next band lies 0.25 eV lower. Among the states within 0.1 eV of the edge, that vertical distance falls to about 0.14 eV.", "HSE06 puts the valence top near k = (0.6, 0.2, 0.2), so the holes' masses may differ from these.", "With spin–orbit coupling the valence top is at the zone-boundary point k = (0, 1, 0), so the holes' masses may differ from these.", "The remaining notes are on the crystal's structure and ground state.", "At its size, the gap in r²SCAN is typically 20 to 40% too narrow, by our tests, and can be under half the real one."]}, "run_times": {"this_property": ["r²SCAN single point with band energies, 3 runs (6 atoms, 72 k-points): from 4 s (bands at 52 k-points) to 9 s (bands at 76 k-points) on 4 vCPUs (AMD EPYC), summing to 21 s.", "r²SCAN single point with band energies, 3 runs (6 atoms, 72 k-points): from 4 s (bands at 283 k-points) to 7 s (bands at 320 k-points) on 16 vCPUs (AMD EPYC), summing to 17 s.", "BoltzTraP2, band interpolation and Boltzmann transport (6 atoms, 4 bands, 628 irreducible k-points): 31 s on 4 vCPUs (Intel Xeon).", "Together these used 8.0 vCPU-minutes."]}}